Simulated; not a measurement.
{"material": "R-3m GaGeTe(0001) on Pnma GeS(001)", "family": "junctions of semiconductors and insulators", "design": {"substrate": "GeS", "film": "GaGeTe", "fit": 1}, "method": "One abrupt interface between two stoichiometric slabs in vacuum, at 0 K, with the film strained to the substrate. Indices are on the axes of each space group's standard setting. Each crystal was relaxed beforehand in r²SCAN+rVV10 in VASP. The learned potential PET-MAD ranked its faces and endings, and with D3 chose the arrangement, and but for magnetic metals and some other magnets set the film's thinning and inner displacements and each slab's far face, which DFT holds as they are. r²SCAN+rVV10 in our DFT code (PAW, 480 eV, dipole correction) relaxed up to 6 Å on each side of the interface, and the same atoms of each slab alone, for up to three pairs of endings. The values are those of the pair with the highest work of separation less the cost of its two cuts, which is the potential's less what the bare slabs gain in DFT. Band edges are those of the unstrained bulk crystals in HSE06, plus any spin–orbit shift from r²SCAN in VASP, lined up by the atoms' potentials in each slab's middle, and followed to the interface along any field there.", "check_against_measurements": {"summary": "The valence offsets were compared with published measurements on 103 pairs, whatever face was measured, and the conduction offsets on 40, many of them derived from measured gaps. They were 0.91 and 0.93 eV off (root mean square). Half of the valence offsets were within 0.38 eV, but 19 missed by over 1 eV, and the worst by 3.9 eV. Sorted afterwards, those with a face that is said to be made neutral by a partly filled plane, or with a warning of a field, did no better than predicting no change, and those with a gap of over 6 eV were about 1.2 eV off. The work and the dipole are unchecked. About a fifth of the library was added after this comparison: most of its magnets, ordered alloys and semimetals, every crystal of over 24 atoms, and those with Pr, Nd or a noble gas.", "properties": {"valence offset": {"bar": "missed, with a mean error in a change of 0.92 eV, against a bar of 0.35 and 1.76 for predicting no change", "least_change_taken_as_resolved": "0.95 eV"}, "conduction offset": {"bar": "missed, with a mean error in a change of 0.70 eV, against a bar of 0.35 and 1.42 for predicting no change", "least_change_taken_as_resolved": "0.95 eV"}}}, "known_limit": "Our DFT code often warns that a k-mesh, which is shifted off Γ, lacks the crystal's symmetry. For 107 bulk crystals with that warning, the HSE06 gaps were within 0.1 eV of VASP's. Its effect on the slabs is untested.", "warnings": ["Spin–orbit coupling may close or invert GaGeTe's gap, which these edges don't allow for, so they may be out by a few tenths of an eV.", "Nothing tests how far the two crystals would react in time, or whether this interface could be grown. Other faces, endings or oxygen contents can give very different values."], "substrate": {"formula": "GeS", "space_group": "Pnma", "lattice_lengths_A": [10.519, 3.602, 4.409], "face": "(001)", "cells_in_the_ending": 1, "outer_planes_before_relaxing": "Ge, S₂ at 1.6 Å, Ge at 2.2 Å", "on_the_relaxed_bare_face": "each element's outermost atom lies at a depth of 0.0 Å for Ge and 1.2 Å for S", "hse06_gap_eV": 1.69, "r2scan_rvv10_gap_without_spin_orbit_coupling_eV": 1.3, "spin_orbit_coupling_included": true, "bare_ionisation_energy_eV": 5.11, "bare_electron_affinity_eV": 3.42}, "film": {"formula": "GaGeTe", "space_group": "R-3m", "lattice_lengths_A": [4.054, 4.054, 35.182], "face": "(0001)", "cells_in_the_ending": 1, "outer_planes_before_relaxing": "Te, Ga at 1.3 Å", "on_the_relaxed_bare_face": "each element's outermost atom lies at a depth of 0.0 Å for Te, 1.2 Å for Ga and 3.6 Å for Ge", "note": "The lattice lengths are the unstrained crystal's, and the bare levels the strained film's.", "hse06_gap_eV": 0.8, "r2scan_rvv10_gap_without_spin_orbit_coupling_eV": 0.51, "spin_orbit_coupling_included": true, "bare_ionisation_energy_eV": 4.72, "bare_electron_affinity_eV": 3.91}, "fit": "5 cells of GaGeTe(0001) on 2 of GeS(001), with [10-10] along [010], in 75.8 Å² and 140 atoms; the film is strained by +3.8% and +2.6% in the plane and −1.7% along its normal", "values": {"valence_offset_eV": 0.24, "conduction_offset_eV": -0.65, "work_of_separation_J_per_m2": 0.2, "shortest_distance_across_A": 3.45, "interface_dipole_eV": -0.15, "alignment": "straddling (type I), with the lower conduction edge in GaGeTe and the higher valence edge in GaGeTe"}, "standard_errors": {}, "definitions": {"valence_offset_eV": "The film's valence edge less the substrate's.", "conduction_offset_eV": "The film's conduction edge less the substrate's.", "work_of_separation_J_per_m2": "The energy to part the interface into two relaxed slabs, with the film still strained.", "shortest_distance_across_A": "The shortest distance between an atom of the substrate and one of the film.", "interface_dipole_eV": "How far joining raises the film's levels against the substrate's, from where a common vacuum level puts them."}, "search": ["the learned potential PET-MAD, with D3's dispersion, relaxed 32 placings, and has a work of separation of 0.20 J/m² for this one", "GeS ends, before relaxing and in one cell of its face, in Ge, S₂ at 1.6 Å, Ge at 2.2 Å", "GaGeTe ends, before relaxing and in one cell of its face, in Te, Ga at 1.3 Å"], "other_endings": [], "bonding": "shortest distance across 3.45 Å (Te–Ge, the film's atom first); contacts within 1.17 times their covalent radii and 0.7 Å of both atoms' shortest: none", "structure": {"cell_A": [[-7.204, 0.0, 0.0], [-3.602, -10.519, 0.0], [0.0, 0.0, 60.48]], "symbols": "Ge S S Ge Ge S S Ge Ge S S Ge Ge S S Ge Ge S S Ge Ge S S Ge Ge S S Ge Ge S S Ge Ge S S Ge Ge S S Ge Ge S S Ge Ge S S Ge Ge S S Ge Ge S S Ge Ge S S Ge Ge S S Ge Ge S S Ge Ge S S Ge Ge S S Ge Ge S S Ge Te Ga Ge Ge Ga Te Te Ga Ge Ge Ga Te Te Ga Ge Ge Ga Te Te Ga Ge Ge Ga Te Te Ga Ge Ge Ga Te Te Ga Ge Ge Ga Te Te Ga Ge Ge Ga Te Te Ga Ge Ge Ga Te Te Ga Ge Ge Ga Te Te Ga Ge Ge Ga Te", "substrate_atoms": 80, "positions_from_the_learned_potential_A": [[-4.5, -10.05, 7.87], [-6.3, -9.04, 9.14], [-4.5, -1.59, 9.16], [-6.31, -6.6, 9.63], [-6.3, -1.27, 10.75], [-4.5, -6.89, 11.21], [-6.3, -3.63, 11.33], [-4.5, -9.26, 11.94], [-4.5, -3.94, 12.93], [-6.3, -8.91, 13.53], [-4.5, -1.59, 13.63], [-6.3, -6.56, 14.18], [-6.3, -1.3, 15.23], [-4.5, -6.85, 15.78], [-6.3, -3.66, 15.84], [-4.5, -9.22, 16.39], [-4.5, -3.96, 17.43], [-6.3, -8.92, 17.98], [-4.5, -1.59, 18.04], [-6.3, -6.56, 18.59], [-6.3, -1.3, 19.64], [-4.5, -6.85, 20.19], [-6.3, -3.66, 20.25], [-4.5, -9.22, 20.8], [-4.5, -3.96, 21.84], [-6.3, -8.92, 22.39], [-4.5, -1.59, 22.45], [-6.3, -6.56, 23.0], [-6.3, -1.3, 24.05], [-4.51, -6.86, 24.6], [-6.3, -3.65, 24.7], [-4.5, -9.21, 25.32], [-4.49, -3.99, 26.28], [-6.31, -8.92, 26.91], [-4.5, -1.62, 27.01], [-6.31, -6.55, 27.47], [-6.32, -1.37, 28.58], [-4.5, -6.85, 29.07], [-6.32, -3.78, 28.89], [-4.58, -4.74, 30.28], [-8.1, -10.05, 7.87], [-9.9, -9.04, 9.14], [-0.9, -1.59, 9.16], [-2.7, -6.6, 9.63], [-2.7, -1.27, 10.75], [-8.11, -6.89, 11.21], [-2.7, -3.63, 11.33], [-8.1, -9.26, 11.94], [-8.1, -3.94, 12.93], [-9.9, -8.91, 13.53], [-0.9, -1.59, 13.63], [-2.7, -6.56, 14.18], [-2.7, -1.3, 15.23], [-8.1, -6.85, 15.78], [-2.7, -3.66, 15.84], [-8.1, -9.22, 16.39], [-8.1, -3.96, 17.43], [-9.91, -8.92, 17.98], [-0.9, -1.59, 18.04], [-2.7, -6.56, 18.59], [-2.7, -1.3, 19.64], [-8.1, -6.85, 20.19], [-2.7, -3.66, 20.25], [-8.1, -9.22, 20.8], [-8.1, -3.96, 21.84], [-9.91, -8.92, 22.39], [-0.9, -1.59, 22.45], [-2.7, -6.56, 23.0], [-2.7, -1.3, 24.05], [-8.11, -6.86, 24.6], [-2.7, -3.65, 24.67], [-8.11, -9.21, 25.32], [-8.11, -3.99, 26.28], [-9.91, -8.9, 26.91], [-0.93, -1.62, 27.0], [-2.71, -6.51, 27.48], [-2.71, -1.34, 28.6], [-8.12, -6.86, 29.07], [-2.7, -3.77, 29.12], [-8.04, -4.76, 30.3], [-0.4, -0.97, 52.61], [-1.59, -3.07, 51.41], [-1.58, -3.07, 48.98], [-2.78, -0.97, 48.23], [-2.77, -0.97, 45.8], [-3.97, -3.07, 44.59], [-2.79, -0.97, 41.07], [-7.59, -9.38, 39.87], [-3.98, -3.07, 37.43], [-1.57, -3.07, 36.69], [-1.56, -3.04, 34.26], [-2.74, -0.97, 33.01], [-4.0, -3.07, 52.61], [-5.19, -5.18, 51.41], [-5.18, -5.18, 48.98], [-6.38, -3.07, 48.23], [-6.38, -3.07, 45.8], [-7.57, -5.18, 44.59], [-6.39, -3.07, 41.07], [-0.38, -0.97, 39.87], [-7.58, -5.18, 37.43], [-5.18, -5.18, 36.69], [-5.19, -5.19, 34.27], [-6.35, -3.05, 33.07], [-4.0, -7.28, 52.61], [-5.19, -9.39, 51.41], [-5.18, -9.38, 48.98], [-6.38, -7.28, 48.23], [-6.38, -7.28, 45.8], [-7.57, -9.38, 44.59], [-6.39, -7.28, 41.07], [-7.59, -5.18, 39.87], [-7.58, -9.38, 37.43], [-5.17, -9.38, 36.66], [-5.14, -9.38, 34.21], [-6.35, -7.27, 33.01], [-7.6, -5.18, 52.61], [-8.79, -7.28, 51.41], [-8.79, -7.28, 48.98], [-2.78, -5.18, 48.23], [-2.77, -5.18, 45.8], [-3.97, -7.28, 44.59], [-2.79, -5.18, 41.07], [-3.98, -3.07, 39.87], [-3.98, -7.28, 37.43], [-8.77, -7.29, 36.68], [-8.73, -7.32, 34.25], [-2.75, -5.19, 33.15], [-7.6, -9.39, 52.61], [-5.19, -0.97, 51.41], [-5.18, -0.97, 48.98], [-9.98, -9.38, 48.23], [-9.98, -9.38, 45.8], [-0.37, -0.97, 44.59], [-10.0, -9.38, 41.07], [-3.98, -7.28, 39.87], [-0.38, -0.97, 37.43], [-5.17, -0.97, 36.67], [-5.14, -0.94, 34.24], [-9.94, -9.38, 32.99]], "relaxed_positions_A": [[-4.5, -10.05, 7.87], [-6.3, -9.04, 9.14], [-4.5, -1.59, 9.16], [-6.31, -6.6, 9.63], [-6.3, -1.27, 10.75], [-4.5, -6.89, 11.21], [-6.3, -3.63, 11.33], [-4.5, -9.26, 11.94], [-4.5, -3.94, 12.93], [-6.3, -8.91, 13.53], [-4.5, -1.59, 13.63], [-6.3, -6.56, 14.18], [-6.3, -1.3, 15.23], [-4.5, -6.85, 15.78], [-6.3, -3.66, 15.84], [-4.5, -9.22, 16.39], [-4.5, -3.96, 17.43], [-6.3, -8.92, 17.98], [-4.5, -1.59, 18.04], [-6.3, -6.56, 18.59], [-6.3, -1.3, 19.64], [-4.5, -6.85, 20.19], [-6.3, -3.66, 20.25], [-4.5, -9.22, 20.8], [-4.5, -3.96, 21.84], [-6.3, -8.92, 22.39], [-4.5, -1.59, 22.45], [-6.3, -6.56, 23.0], [-6.3, -1.3, 24.05], [-4.5, -6.86, 24.6], [-6.31, -3.65, 24.71], [-4.5, -9.2, 25.3], [-4.5, -4.0, 26.27], [-6.31, -8.91, 26.91], [-4.49, -1.6, 26.97], [-6.31, -6.56, 27.46], [-6.31, -1.38, 28.54], [-4.5, -6.86, 29.08], [-6.32, -3.81, 28.81], [-4.59, -4.75, 30.23], [-8.1, -10.05, 7.87], [-9.9, -9.04, 9.14], [-0.9, -1.59, 9.16], [-2.7, -6.6, 9.63], [-2.7, -1.27, 10.75], [-8.11, -6.89, 11.21], [-2.7, -3.63, 11.33], [-8.1, -9.26, 11.94], [-8.1, -3.94, 12.93], [-9.9, -8.91, 13.53], [-0.9, -1.59, 13.63], [-2.7, -6.56, 14.18], [-2.7, -1.3, 15.23], [-8.1, -6.85, 15.78], [-2.7, -3.66, 15.84], [-8.1, -9.22, 16.39], [-8.1, -3.96, 17.43], [-9.91, -8.92, 17.98], [-0.9, -1.59, 18.04], [-2.7, -6.56, 18.59], [-2.7, -1.3, 19.64], [-8.1, -6.85, 20.19], [-2.7, -3.66, 20.25], [-8.1, -9.22, 20.8], [-8.1, -3.96, 21.84], [-9.91, -8.92, 22.39], [-0.9, -1.59, 22.45], [-2.7, -6.56, 23.0], [-2.7, -1.3, 24.05], [-8.1, -6.86, 24.6], [-2.71, -3.65, 24.68], [-8.11, -9.2, 25.3], [-8.12, -4.0, 26.27], [-9.91, -8.89, 26.9], [-0.92, -1.6, 26.96], [-2.71, -6.52, 27.46], [-2.7, -1.33, 28.56], [-8.12, -6.87, 29.08], [-2.7, -3.79, 29.07], [-8.03, -4.76, 30.24], [-0.39, -0.96, 52.58], [-1.58, -3.07, 51.39], [-1.57, -3.07, 48.96], [-2.77, -0.96, 48.2], [-2.76, -0.96, 45.77], [-3.96, -3.06, 44.57], [-2.78, -0.96, 41.04], [-7.58, -9.38, 39.84], [-3.97, -3.07, 37.4], [-1.57, -3.07, 36.66], [-1.55, -3.04, 34.23], [-2.75, -0.97, 33.0], [-3.99, -3.07, 52.58], [-5.18, -5.17, 51.39], [-5.17, -5.17, 48.96], [-6.37, -3.07, 48.2], [-6.37, -3.07, 45.77], [-7.56, -5.17, 44.57], [-6.39, -3.06, 41.04], [-0.37, -0.96, 39.84], [-7.57, -5.17, 37.4], [-5.17, -5.17, 36.66], [-5.18, -5.18, 34.23], [-6.34, -3.04, 33.04], [-3.99, -7.27, 52.58], [-5.18, -9.38, 51.39], [-5.17, -9.38, 48.96], [-6.37, -7.27, 48.2], [-6.37, -7.27, 45.77], [-7.56, -9.38, 44.57], [-6.39, -7.27, 41.04], [-7.58, -5.17, 39.84], [-7.57, -9.38, 37.4], [-5.17, -9.38, 36.64], [-5.14, -9.37, 34.2], [-6.34, -7.27, 32.99], [-7.59, -5.17, 52.58], [-8.78, -7.27, 51.39], [-8.78, -7.27, 48.96], [-2.77, -5.17, 48.2], [-2.76, -5.17, 45.77], [-3.96, -7.27, 44.57], [-2.78, -5.17, 41.04], [-3.97, -3.06, 39.84], [-3.97, -7.27, 37.4], [-8.77, -7.28, 36.66], [-8.73, -7.31, 34.23], [-2.75, -5.19, 33.1], [-7.59, -9.38, 52.58], [-5.18, -0.96, 51.39], [-5.17, -0.96, 48.96], [-9.97, -9.38, 48.2], [-9.97, -9.38, 45.77], [-0.36, -0.96, 44.57], [-9.99, -9.37, 41.04], [-3.97, -7.27, 39.84], [-0.37, -0.96, 37.4], [-5.16, -0.96, 36.66], [-5.15, -0.94, 34.22], [-9.94, -9.38, 32.99]], "largest_force_eV_per_A": 0.068}, "run_times": ["structure search with the learned potential PET-MAD and D3 (140 atoms): 179 s on 16 vCPUs (AMD EPYC).", "r²SCAN+rVV10 potentials and edges of a bulk crystal in our DFT code, 2 runs (6 to 8 atoms): 5 to 6 s each on 16 vCPUs (AMD EPYC, Intel Xeon).", "HSE06 band edges of a bulk crystal in our DFT code, 2 runs (6 to 8 atoms): 6 to 15 s each on 16 vCPUs (AMD EPYC).", "r²SCAN+rVV10 relaxation of a slab in our DFT code, 3 runs (60 to 140 atoms): 117 to 492 s each on 16 vCPUs (AMD EPYC, Intel Xeon).", "r²SCAN+rVV10 single point of a slab in our DFT code, 3 runs (60 to 140 atoms): 43 to 255 s each on 16 vCPUs (AMD EPYC, Intel Xeon)."]}